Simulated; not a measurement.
{"what": "One Ar atom of 15 eV hits bare amorphous InGaZnO₄, along the normal, as an ion from a plasma would", "aimed_at": "a point 0.1 Å from the middle of the widest gap between the top atoms", "series": "Other records change one of the energy, the projectile, the angle, the aim and the surface.", "method": "Born–Oppenheimer dynamics on r²SCAN forces from plane-wave PAW DFT in VASP, at a cutoff of 400 eV, with the PAW files O_GW_new, Zn_GW, In_d_GW, Ga_d_GW, H_GW and Ar_GW, the Γ point, Gaussian smearing of 0.08 eV and no dipole correction. Our script moved the atoms by velocity Verlet, with a varying time step. The slab was relaxed in r²SCAN, to forces of 0.04 eV/Å, and starts at rest, with no thermal or zero-point motion. The Ar arrives as a neutral atom with 15 eV far from the surface, and stands for an ion that has been neutralised on its way in. The atoms at the slab's back are on weak springs, with friction and a mass of at least 16 daltons, so that they take up the shock as a deep solid would. Atoms over 6.1 Å to the side of the first contact have a weaker friction, which takes up what would have spread sideways, unless the projectile has touched them or they're off their sites. Spin-polarised states are tried as atoms come loose. They're also tried every 70 steps while a bond is broken. If a trial's state is lower, and the atom or group that gains the moment is loose, that gets the difference back as motion, having been pulled back by too high a state. Otherwise the difference is lost. Whatever comes clear of the slab is taken out of the cell, and its energy is corrected for the rest of its way by calculating it and the slab apart. The run ends 60 fs after the last atom had 1 eV or was on its way out, or at a limit of time or steps. It goes on for up to 510 fs after the hardest collision while a halogen, or a projectile heavier than He, is driven in and most of the energy is potential, since it may then rebound. If a bond has changed, an atom other than H is over 2 Å from its place, or the slab has gained or lost an atom, it's then relaxed with its back held, which is a sudden quench.", "surface": "The slab was cut from a glass that the learned potential PET-MAD-S 1.6 quenched from the melt, and that r²SCAN+rVV10 relaxed to zero stress. Its lower part is held, and carries three split water molecules. That potential placed the water, and annealed the slab, and r²SCAN+rVV10 then chose among several forms. This is one patch of 1.2 nm² of one glass, whose sites differ from each other and from other patches'. For this impact it was repeated sideways, to 2 times the area. The cell is Ga₂₄In₂₄Zn₂₄O₁₀₂H₁₂, over 233 Å², and 11.4 Å thick. Here only 40 atoms count as its back, and the rest are free.", "known_errors": "This is one trajectory, and no yield or mean. The first collision changes smoothly with the aim and the energy, but what leaves and what damage stays can change wholly with a shift of a few tenths of an Å, as a real surface's vibrations would bring. The surface is undamaged, where one under a plasma is soon disordered. The electrons stay in their ground state, so an ion's neutralisation energy and any heating of the electrons are left out. Along the part of its path that lies no more than 1 Å outside the slab, Lindhard and Scharff's formula puts the projectile's loss to them at 2.0 eV (13% of its energy), which is only a rough guide for so slow an atom. The usual cells' sizes and frictions were tested with the learned potential NEP89 and a ZBL repulsion, on 780 impacts of Ar at 25 to 75 eV on 13 surfaces, against cells of about 800 to 1,500 atoms, which for the amorphous ones were wider but no deeper. The projectile's fate was the same in 97%, and the energy that it kept differed by a mean 0.4% of the impact's. Where either cell lost an atom off its top, both lost as many in about 70%. The counts of broken bonds differed by 28% of their mean. This sort of impact hasn't been checked against measurements.", "doubts": ["Some of these results are doubtful; see the notes after them."], "depths": "Depths count down from the host's top, which is the highest atom of its own elements in the slab at rest, outside any loose molecule, and are negative above that. Bonds are judged by distance.", "first_atoms_near_the_line_of_flight_in_r²SCAN": [{"atom": "O", "depth_Å": 1.79, "off_the_line_by_Å": 1.13, "bonded_to": "3 Zn", "its_shortest_bond_Å": 1.83, "Bader_charge_e": -1.18}, {"atom": "Zn", "depth_Å": 2.44, "off_the_line_by_Å": 1.83, "bonded_to": "4 O", "its_shortest_bond_Å": 1.85, "Bader_charge_e": 1.25}, {"atom": "Zn", "depth_Å": 3.12, "off_the_line_by_Å": 1.03, "bonded_to": "4 O", "its_shortest_bond_Å": 1.9, "Bader_charge_e": 1.29}, {"atom": "O", "depth_Å": 4.2, "off_the_line_by_Å": 1.05, "bonded_to": "1 Ga and 3 Zn", "its_shortest_bond_Å": 1.87, "Bader_charge_e": -1.28}], "outcome_in_r²SCAN": "The Ar is reflected, and keeps 1.72 eV (11.4% of its energy). Nothing else leaves within 342 fs. Once relaxed, atoms of the slab that have moved by over 1 Å: 1 Zn and 1 O (the deepest began 1.8 Å beneath the host's top). The furthest move is 2.71 Å. Bonds between its remaining atoms that are broken: 2 Zn–O and 1 In–O. New ones: 2 In–O, 1 Ga–O and 1 Zn–O (2.04 to 2.27 Å).", "the_trajectory_in_r²SCAN": {"fs": 342, "steps": 128, "the_projectile's_greatest_depth_Å": 2.57, "its_closest_approaches_Å": {"Ga": 2.85, "In": 2.14, "O": 1.9, "Zn": 2.01}, "what_came_clear": [{"what": "Ar", "through": "the top", "clear_after_fs": 282, "kinetic_energy_far_away_eV": 1.72, "degrees_from_the_normal": 34, "turned_by_degrees": 146, "cost_of_the_rest_of_its_way_when_taken_out_eV": 0.02}], "greatest_kinetic_energy_of_one_of_the_slab's_atoms_eV": {"O": {"in_the_trajectory": 4.23, "from_a_head-on_collision_of_two_free_atoms": 12.25}, "In": {"in_the_trajectory": 1.13, "from_a_head-on_collision_of_two_free_atoms": 11.49}, "Ga": {"in_the_trajectory": 0.52, "from_a_head-on_collision_of_two_free_atoms": 13.89}, "Zn": {"in_the_trajectory": 1.11, "from_a_head-on_collision_of_two_free_atoms": 14.13}}, "where_the_energy_is_at_the_end_eV": {"the_motion_of_all_that_left": 1.72, "the_motion_of_all_that_stayed": 4.45, "potential_energy": 6.03, "taken_up_by_friction": 2.37, "lost_by_the_total's_error": 0.43}, "some_steps": {"columns": ["fs", "the projectile's depth, Å", "its kinetic energy, eV", "its nearest atom, Å", "the slab's kinetic energy, eV", "the potential energy, eV"], "rows": [[1.3, -1.34, 15.02, "O 3.33", 0.0, -0.02], [8.9, -0.69, 14.88, "O 2.73", 0.0, 0.12], [16.7, -0.04, 13.72, "O 2.18", 0.07, 1.18], [25.1, 0.6, 9.92, "O 1.90", 1.44, 3.61], [34.9, 1.18, 7.31, "O 2.26", 4.38, 3.24], [46.1, 1.69, 5.97, "Zn 2.02", 4.16, 4.79], [58.0, 2.08, 5.56, "Zn 2.20", 3.26, 6.08], [87.4, 2.56, 1.92, "In 2.25", 4.63, 8.29], [165.4, 1.11, 1.76, "O 2.80", 4.51, 8.13], [228.4, -0.44, 1.78, "In 3.59", 4.45, 7.34], [270.4, -1.46, 1.74, "In 4.26", 3.98, 7.38], [312.4, null, null, null, 4.35, 6.48]]}}, "the_hardest_collision": {"about": "The step with the greatest force on the projectile, before anything had left. Its potential energy counts from the slab at rest and the projectile far away, and is a single point in each method on r²SCAN's structures.", "fs": 25.1, "depth_Å": 0.6, "nearest_atom": "O", "distance_Å": 1.9, "r²SCAN_force_eV_per_Å": 11.2, "the_projectile's_kinetic_energy_eV": 9.92, "potential_energy_eV": {"r²SCAN": 3.61, "r²SCAN+rVV10": 3.46, "PBEsol": 3.34, "RPBE": 4.06}, "the_methods'_spread": "0.72 eV, which is 5% of the impact's energy"}, "afterwards": {"about": "The slab was relaxed in r²SCAN to forces of 0.07 eV/Å, which can leave a few tenths of an eV of strain. The lasting energy is that of this slab, and of each atom or group that was taken out, relaxed and at rest, over the untouched slab's and the free projectile's. The other methods' are single points on r²SCAN's structures.", "lasting_energy_eV (negative is downhill)": {"r²SCAN": 1.84, "r²SCAN+rVV10": 1.74, "PBEsol": 1.68, "RPBE": 1.75}, "methods_on_its_sign": "they agree", "starting_places_with_no_like_atom_within_1_Å": "1 Zn and 1 O", "the_furthest_moves_of_over_1_Å": ["O from -0.92 -0.65 -1.79 to -2.55 -1.81 -3.62", "Zn from -2.62 -1.33 -1.62 to -3.61 -1.72 -2.10"]}, "starting_structure": {"about": "36 atoms at and beneath the first contact, relaxed in r²SCAN. All places are in Cartesian Å, with x and y from the aim, and z from the host's top. The line of flight crosses x = y = 0 at z = -1.18.", "cell": [[-10.511, 10.751, 0.0], [-11.147, -10.751, 0.0], [0.0, 0.0, 25.4]], "r²SCAN_gap_on_these_k-points_eV": 2.0, "atoms": ["O 3.98 -1.50 -0.42", "O -3.83 -2.51 -0.95", "O 0.80 4.60 -0.99", "In -1.17 4.45 -1.18", "Zn -2.62 -1.33 -1.62", "O -0.92 -0.65 -1.79", "Ga 3.59 -0.49 -1.89", "Zn -4.92 1.49 -2.03", "O 4.03 1.27 -2.21", "O -1.75 2.87 -2.40", "Zn -1.50 1.04 -2.44", "Ga 1.57 4.63 -2.59", "O -3.58 0.21 -2.61", "O -2.23 -4.68 -2.60", "O 4.91 -1.54 -2.88", "Zn 0.45 -0.93 -3.12", "O 2.34 -0.97 -3.20", "O 1.24 3.05 -3.59", "In 3.28 2.55 -3.80", "In -3.26 3.42 -3.81", "O 0.81 -4.81 -3.82", "O -0.57 0.89 -4.20", "In -1.09 -4.02 -4.23", "Ga 3.67 -1.86 -4.32", "Ga -4.04 -0.12 -4.41", "O -0.22 -2.09 -4.57", "Ga -0.19 2.65 -4.69", "O -3.92 1.68 -4.96", "O -1.60 3.88 -5.02", "O 3.43 1.43 -5.46", "O -2.82 -0.97 -5.48", "Zn -1.02 -0.40 -5.52", "O 2.85 -1.63 -6.06", "Zn 0.93 -2.24 -6.11", "O 0.55 2.35 -6.38", "O 0.01 -0.75 -7.24"]}, "notes_on_the_results": {"doubts": ["The total energy fell by up to 0.44 eV (3% of the impact's energy)."]}, "run_times": ["r²SCAN relaxation in VASP, 2 runs (186 atoms): 4,363 to 9,011 s each on 32 vCPUs (AMD EPYC).", "single points of a free atom or molecule in VASP, in several spin states (r²SCAN) (1 atoms): 32 s on 16 vCPUs (AMD EPYC).", "a leg of a r²SCAN trajectory in VASP, 8 runs (187 atoms): 2,848 to 10,052 s each on 32 vCPUs (AMD EPYC, Intel Xeon).", "r²SCAN relaxation in VASP, after an impact (186 atoms): 10,376 s on 32 vCPUs (AMD EPYC).", "single points in VASP (r²SCAN, r²SCAN+rVV10, PBEsol, RPBE), 3 runs (186 to 187 atoms): 1,692 to 1,797 s each on 32 vCPUs (AMD EPYC).", "single points of a free atom or molecule in VASP, in several spin states (r²SCAN, r²SCAN+rVV10, PBEsol, RPBE) (1 atoms): 54 s on 16 vCPUs (AMD EPYC).", "r²SCAN single point in VASP, with Bader's charges by critic2 (186 atoms): 1,355 s on 32 vCPUs (AMD EPYC)."]}